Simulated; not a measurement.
{"material": "P-3m1 MgI₂(01-11) on P4₂/mnm MnF₂(100)", "family": "junctions of semiconductors and insulators", "design": {"substrate": "MnF2", "film": "MgI2", "fit": 1}, "method": "One abrupt interface between two stoichiometric slabs in vacuum, at 0 K, with the film strained to the substrate. Indices are on the axes of each space group's standard setting. Each crystal was relaxed beforehand in r²SCAN+rVV10 in VASP. The learned potential PET-MAD ranked its faces and endings, and with D3 chose the arrangement, and but for magnetic metals and some other magnets set the film's thinning and inner displacements and each slab's far face, which DFT holds as they are. r²SCAN+rVV10 in our DFT code (PAW, 480 eV, dipole correction) relaxed up to 6 Å on each side of the interface, and the same atoms of each slab alone, for up to three pairs of endings. The values are those of the pair with the highest work of separation less the cost of its two cuts, which is the potential's less what the bare slabs gain in DFT. Band edges are those of the unstrained bulk crystals in HSE06, plus any spin–orbit shift from r²SCAN in VASP, lined up by the atoms' potentials in each slab's middle, and followed to the interface along any field there.", "check_against_measurements": {"summary": "The valence offsets were compared with published measurements on 103 pairs, whatever face was measured, and the conduction offsets on 40, many of them derived from measured gaps. They were 0.91 and 0.93 eV off (root mean square). Half of the valence offsets were within 0.38 eV, but 19 missed by over 1 eV, and the worst by 3.9 eV. Sorted afterwards, those with a face that is said to be made neutral by a partly filled plane, or with a warning of a field, did no better than predicting no change, and those with a gap of over 6 eV were about 1.2 eV off. The work and the dipole are unchecked. About a fifth of the library was added after this comparison: most of its magnets, ordered alloys and semimetals, every crystal of over 24 atoms, and those with Pr, Nd or a noble gas.", "properties": {"valence offset": {"bar": "missed, with a mean error in a change of 0.92 eV, against a bar of 0.35 and 1.76 for predicting no change", "least_change_taken_as_resolved": "0.95 eV"}, "conduction offset": {"bar": "missed, with a mean error in a change of 0.70 eV, against a bar of 0.35 and 1.42 for predicting no change", "least_change_taken_as_resolved": "0.95 eV"}}}, "warnings": ["HSE06 can miss a magnet's gap by over 1 eV. It makes those of iron(III)'s and chromium(III)'s oxides too wide, and those of manganese(II)'s compounds too narrow.", "Nothing tests how far the two crystals would react in time, or whether this interface could be grown. Other faces, endings or oxygen contents can give very different values."], "substrate": {"formula": "MnF2", "space_group": "P4_2/mnm", "lattice_lengths_A": [4.835, 4.835, 3.29], "face": "(100)", "cells_in_the_ending": 1, "outer_planes_before_relaxing": "F, Mn at 0.9 Å, F at 1.9 Å, F at 2.4 Å", "on_the_relaxed_bare_face": "each element's outermost atom lies at a depth of 0.0 Å for F and 0.9 Å for Mn", "space_group_note": "The group is that without the spins. The cell was relaxed in a magnetic order of lower symmetry.", "hse06_gap_eV": 4.82, "r2scan_rvv10_gap_without_spin_orbit_coupling_eV": 2.88, "spin_orbit_coupling_included": false, "bare_ionisation_energy_eV": 7.56, "bare_electron_affinity_eV": 2.74}, "film": {"formula": "MgI2", "space_group": "P-3m1", "lattice_lengths_A": [4.155, 4.155, 6.869], "face": "(01-11)", "cells_in_the_ending": 1, "outer_planes_before_relaxing": "MgI, I at 0.6 Å", "on_the_relaxed_bare_face": "each element's outermost atom lies at a depth of 0.0 Å for I and 0.8 Å for Mg", "note": "The lattice lengths are the unstrained crystal's, and the bare levels the strained film's.", "hse06_gap_eV": 4.14, "r2scan_rvv10_gap_without_spin_orbit_coupling_eV": 4.08, "spin_orbit_coupling_included": true, "bare_ionisation_energy_eV": 6.67, "bare_electron_affinity_eV": 2.53}, "fit": "2 cells of MgI₂(01-11) on 4 of MnF₂(100), with [2-1-10] along [01-2], in 63.6 Å² and 132 atoms; the film is strained by +2.2% and −3.4% in the plane and +0.7% along its normal", "values": {"valence_offset_eV": 0.63, "conduction_offset_eV": -0.05, "work_of_separation_J_per_m2": 0.35, "shortest_distance_across_A": 1.97, "interface_dipole_eV": -0.26, "alignment": "between types I and II, as the two conduction edges are nearly level"}, "standard_errors": {}, "definitions": {"valence_offset_eV": "The film's valence edge less the substrate's.", "conduction_offset_eV": "The film's conduction edge less the substrate's.", "work_of_separation_J_per_m2": "The energy to part the interface into two relaxed slabs, with the film still strained.", "shortest_distance_across_A": "The shortest distance between an atom of the substrate and one of the film.", "interface_dipole_eV": "How far joining raises the film's levels against the substrate's, from where a common vacuum level puts them."}, "search": ["the learned potential PET-MAD, with D3's dispersion, relaxed 32 placings, and has a work of separation of 0.41 J/m² for this one", "MnF₂ ends, before relaxing and in one cell of its face, in F, Mn at 0.9 Å, F at 1.9 Å, F at 2.4 Å", "MgI₂ ends, before relaxing and in one cell of its face, in MgI, I at 0.6 Å", "the potential has no spin, and was given Zn in place of Mn", "in the search, magnetic MnF₂ kept its bulk's structure throughout"], "other_endings": [], "bonding": "shortest distance across 1.97 Å (Mg–F, the film's atom first); contacts within 1.17 times their covalent radii and 0.7 Å of both atoms' shortest: Mg–F 1.6 per nm² at 1.97 Å, I–Mn 3.1 per nm² at 3.01–3.12 Å", "magnetism": ["bulk MnF₂ is antiferromagnetic, with 4.6 µB on Mn, which came lowest from 7 collinear starts in VASP's r²SCAN before it was relaxed, by 15 meV for each magnetic atom; longer and non-collinear orders weren't tried, and the real crystal's may differ", "in our DFT code's spheres, which differ from VASP's, its magnetic atoms nearest the interface have 4.0 to 4.1 µB on Mn, against 4.1 µB on Mn at the bare face; inside the slab they have 4.2 µB on Mn", "MnF₂'s cells are counted as magnetic ones, and its slab's moments needn't cancel", "with spins started as in the bulk, the joined cell has 0.0 µB, and its parts 0.0"], "moments_of_the_structures_atoms_bohr_magnetons": [-0.07, -4.18, -0.02, 0.02, 4.2, 0.03, -0.03, -4.2, -0.03, 0.03, 4.2, 0.03, -0.03, -4.2, -0.03, 0.03, 4.2, 0.03, -0.03, -4.22, -0.02, 0.02, 4.09, 0.08, -0.07, -4.18, -0.02, 0.02, 4.2, 0.03, -0.03, -4.2, -0.03, 0.03, 4.2, 0.03, -0.03, -4.2, -0.03, 0.03, 4.19, 0.03, -0.03, -4.18, -0.02, 0.02, 4.04, 0.05, -0.07, -4.18, -0.02, 0.02, 4.2, 0.03, -0.03, -4.2, -0.03, 0.03, 4.2, 0.03, -0.03, -4.2, -0.03, 0.03, 4.2, 0.03, -0.03, -4.21, -0.01, 0.03, 4.12, 0.08, -0.07, -4.18, -0.02, 0.02, 4.2, 0.03, -0.03, -4.2, -0.03, 0.03, 4.2, 0.03, -0.03, -4.2, -0.03, 0.03, 4.2, 0.03, -0.03, -4.16, -0.02, 0.02, 4.11, 0.08, -0.0, 0.0, -0.0, -0.0, 0.0, -0.0, -0.0, 0.0, 0.0, 0.0, 0.0, 0.0, 0.0, 0.0, 0.0, 0.0, 0.0, 0.01, -0.0, 0.0, -0.0, -0.0, 0.0, -0.0, -0.0, 0.0, -0.0, 0.0, 0.0, 0.0, 0.0, 0.0, 0.0, 0.0, 0.0, 0.01], "structure": {"cell_A": [[6.579, 4.835, 0.0], [-6.579, 4.835, 0.0], [0.0, 0.0, 51.2]], "symbols": "F Mn F F Mn F F Mn F F Mn F F Mn F F Mn F F Mn F F Mn F F Mn F F Mn F F Mn F F Mn F F Mn F F Mn F F Mn F F Mn F F Mn F F Mn F F Mn F F Mn F F Mn F F Mn F F Mn F F Mn F F Mn F F Mn F F Mn F F Mn F F Mn F F Mn F F Mn F F Mn F I Mg I I Mg I I Mg I I Mg I I Mg I I Mg I I Mg I I Mg I I Mg I I Mg I I Mg I I Mg I", "substrate_atoms": 96, "positions_from_the_learned_potential_A": [[-3.29, 6.31, 6.52], [-1.64, 7.25, 7.46], [3.29, 3.37, 8.41], [-1.64, 5.78, 8.93], [3.29, 4.84, 9.88], [4.93, 3.89, 10.83], [-3.29, 6.31, 11.35], [-1.64, 7.25, 12.3], [3.29, 3.37, 13.25], [-1.64, 5.78, 13.77], [3.29, 4.84, 14.72], [4.93, 3.89, 15.66], [-3.29, 6.31, 16.19], [-1.64, 7.25, 17.13], [3.29, 3.37, 18.08], [-1.64, 5.78, 18.6], [3.29, 4.84, 19.55], [4.93, 3.89, 20.5], [-3.29, 6.31, 21.02], [-1.64, 7.25, 21.97], [3.29, 3.37, 22.92], [-1.64, 5.78, 23.44], [-3.29, 4.84, 24.39], [4.93, 3.89, 25.34], [-0.0, 1.47, 6.52], [1.64, 2.42, 7.46], [0.0, 3.37, 8.41], [-4.93, 5.78, 8.93], [-0.0, 4.84, 9.88], [1.64, 3.89, 10.83], [0.0, 1.47, 11.35], [1.64, 2.42, 12.3], [0.0, 3.37, 13.25], [-4.93, 5.78, 13.77], [-0.0, 4.84, 14.72], [1.64, 3.89, 15.66], [0.0, 1.47, 16.19], [1.64, 2.42, 17.13], [0.0, 3.37, 18.08], [-4.93, 5.78, 18.6], [0.0, 4.84, 19.55], [1.64, 3.89, 20.5], [-0.0, 1.47, 21.02], [1.64, 2.42, 21.97], [0.0, 3.37, 22.92], [-4.93, 5.78, 23.44], [0.0, 0.0, 24.39], [1.64, 3.89, 25.34], [-0.0, 6.31, 6.52], [1.64, 7.25, 7.46], [-0.0, 8.2, 8.41], [1.64, 5.78, 8.93], [-0.0, 9.67, 9.88], [-4.93, 3.89, 10.83], [-0.0, 6.31, 11.35], [1.64, 7.25, 12.3], [-0.0, 8.2, 13.25], [1.64, 5.78, 13.77], [-0.0, 9.67, 14.72], [-4.93, 3.89, 15.66], [-0.0, 6.31, 16.19], [1.64, 7.25, 17.13], [-0.0, 8.2, 18.08], [1.64, 5.78, 18.6], [0.0, 0.0, 19.55], [-4.93, 3.89, 20.5], [-0.0, 6.31, 21.02], [1.64, 7.25, 21.97], [-0.0, 8.2, 22.92], [1.64, 5.78, 23.44], [0.0, 4.84, 24.39], [-4.93, 3.89, 25.34], [3.29, 6.31, 6.52], [-1.64, 2.42, 7.46], [-3.29, 3.37, 8.41], [4.93, 5.78, 8.93], [-3.29, 4.84, 9.88], [-1.64, 3.89, 10.83], [3.29, 6.31, 11.35], [-1.64, 2.42, 12.3], [-3.29, 3.37, 13.25], [4.93, 5.78, 13.77], [-3.29, 4.84, 14.72], [-1.64, 3.89, 15.66], [3.29, 6.31, 16.19], [-1.64, 2.42, 17.13], [-3.29, 3.37, 18.08], [4.93, 5.78, 18.6], [-3.29, 4.84, 19.55], [-1.64, 3.89, 20.5], [3.29, 6.31, 21.02], [-1.64, 2.42, 21.97], [-3.29, 3.37, 22.92], [4.93, 5.78, 23.44], [3.29, 4.84, 24.39], [-1.64, 3.89, 25.34], [-0.9, 8.0, 44.68], [3.02, 3.33, 43.88], [0.06, 3.83, 43.81], [3.12, 3.15, 41.05], [0.22, 3.6, 40.91], [0.65, 6.43, 40.62], [0.45, 3.34, 37.98], [0.84, 6.15, 37.7], [-2.06, 6.54, 37.4], [1.03, 5.85, 34.77], [-1.87, 6.24, 34.49], [5.1, 4.22, 34.19], [-1.66, 5.9, 31.6], [-1.29, 8.72, 31.17], [2.48, 4.3, 30.94], [-0.85, 8.44, 28.42], [-0.74, 1.57, 28.27], [-0.45, 4.41, 28.09], [-4.19, 5.58, 44.68], [-0.27, 0.91, 43.88], [3.35, 6.24, 43.81], [-0.17, 0.74, 41.05], [3.51, 6.02, 40.91], [-2.64, 4.01, 40.62], [3.73, 5.75, 37.98], [-2.45, 3.73, 37.7], [-5.35, 4.12, 37.4], [-2.26, 3.43, 34.77], [-5.16, 3.82, 34.49], [1.81, 1.8, 34.19], [1.66, 8.39, 31.58], [2.07, 1.57, 31.28], [-0.84, 1.9, 31.09], [-4.4, 6.12, 27.96], [2.09, 3.96, 27.27], [3.29, 6.42, 26.82]], "relaxed_positions_A": [[-3.29, 6.31, 6.52], [-1.64, 7.25, 7.46], [3.29, 3.37, 8.41], [-1.64, 5.78, 8.93], [3.29, 4.84, 9.88], [4.93, 3.89, 10.83], [-3.29, 6.31, 11.35], [-1.64, 7.25, 12.3], [3.29, 3.37, 13.25], [-1.64, 5.78, 13.77], [3.29, 4.84, 14.72], [4.93, 3.89, 15.66], [-3.29, 6.31, 16.19], [-1.64, 7.25, 17.13], [3.29, 3.37, 18.08], [-1.64, 5.78, 18.6], [3.29, 4.84, 19.55], [4.94, 3.83, 20.47], [-3.24, 6.24, 21.11], [-1.64, 7.28, 22.05], [3.28, 3.54, 22.8], [-1.6, 5.96, 23.69], [-3.27, 4.78, 24.3], [4.96, 3.95, 25.03], [0.0, 1.47, 6.52], [1.64, 2.42, 7.46], [0.0, 3.37, 8.41], [-4.93, 5.78, 8.93], [0.0, 4.84, 9.88], [1.64, 3.89, 10.83], [0.0, 1.47, 11.35], [1.64, 2.42, 12.3], [0.0, 3.37, 13.25], [-4.93, 5.78, 13.77], [0.0, 4.84, 14.72], [1.64, 3.89, 15.66], [0.0, 1.47, 16.19], [1.64, 2.42, 17.13], [0.0, 3.37, 18.08], [-4.93, 5.78, 18.6], [0.0, 4.84, 19.55], [1.65, 3.85, 20.42], [0.0, 1.46, 21.05], [1.68, 2.43, 21.92], [0.13, 3.53, 22.81], [-4.89, 5.97, 23.53], [0.05, -0.05, 24.3], [1.97, 3.92, 25.49], [0.0, 6.31, 6.52], [1.64, 7.25, 7.46], [0.0, 8.2, 8.41], [1.64, 5.78, 8.93], [0.0, 9.67, 9.88], [-4.93, 3.89, 10.83], [0.0, 6.31, 11.35], [1.64, 7.25, 12.3], [0.0, 8.2, 13.25], [1.64, 5.78, 13.77], [0.0, 9.67, 14.72], [-4.93, 3.89, 15.66], [0.0, 6.31, 16.19], [1.64, 7.25, 17.13], [0.0, 8.2, 18.08], [1.64, 5.78, 18.6], [0.0, 0.0, 19.55], [-4.94, 3.8, 20.41], [-0.04, 6.22, 21.1], [1.64, 7.16, 21.92], [0.07, 8.29, 22.76], [1.56, 5.85, 23.64], [0.02, 4.7, 24.53], [-4.92, 4.08, 25.22], [3.29, 6.31, 6.52], [-1.64, 2.42, 7.46], [-3.29, 3.37, 8.41], [4.93, 5.78, 8.93], [-3.29, 4.84, 9.88], [-1.64, 3.89, 10.83], [3.29, 6.31, 11.35], [-1.64, 2.42, 12.3], [-3.29, 3.37, 13.25], [4.93, 5.78, 13.77], [-3.29, 4.84, 14.72], [-1.64, 3.89, 15.66], [3.29, 6.31, 16.19], [-1.64, 2.42, 17.13], [-3.29, 3.37, 18.08], [4.93, 5.78, 18.6], [-3.29, 4.84, 19.55], [-1.64, 3.86, 20.45], [3.34, 6.21, 21.12], [-1.6, 2.53, 22.01], [-3.38, 3.48, 22.7], [5.06, 5.95, 23.48], [3.37, 4.98, 24.31], [-1.68, 3.6, 24.73], [-1.12, 8.05, 44.3], [2.79, 3.38, 43.49], [-0.17, 3.88, 43.43], [2.89, 3.2, 40.66], [-0.01, 3.66, 40.52], [0.42, 6.48, 40.23], [0.22, 3.39, 37.6], [0.61, 6.2, 37.31], [-2.29, 6.59, 37.02], [0.8, 5.9, 34.39], [-2.1, 6.29, 34.1], [4.88, 4.27, 33.81], [-1.9, 5.98, 31.18], [-1.52, 8.81, 30.89], [2.22, 4.4, 30.54], [-1.27, 8.54, 28.06], [-0.93, 1.79, 27.97], [-0.49, 4.63, 27.5], [-4.41, 5.63, 44.3], [-0.5, 0.96, 43.49], [3.12, 6.3, 43.43], [-0.4, 0.79, 40.66], [3.28, 6.07, 40.52], [-2.87, 4.06, 40.23], [3.51, 5.81, 37.6], [-2.68, 3.78, 37.31], [-5.58, 4.18, 37.02], [-2.49, 3.48, 34.39], [-5.39, 3.87, 34.1], [1.59, 1.85, 33.81], [1.39, 8.43, 31.15], [1.83, 1.6, 30.9], [-1.09, 2.03, 30.74], [-4.67, 6.12, 27.85], [2.35, 4.06, 27.42], [3.09, 6.74, 26.88]], "largest_force_eV_per_A": 0.056}, "run_times": ["structure search with the learned potential PET-MAD and D3 (132 atoms): 211 s on 16 vCPUs (AMD EPYC).", "r²SCAN+rVV10 potentials and edges of a bulk crystal in our DFT code, 2 runs (3 to 6 atoms): 5 to 6 s each on 16 vCPUs (AMD EPYC).", "HSE06 band edges of a bulk crystal in our DFT code, 2 runs (3 to 6 atoms): 6 to 20 s each on 16 vCPUs (AMD EPYC, Intel Xeon).", "r²SCAN+rVV10 relaxation of a slab in our DFT code, 4 runs (36 to 132 atoms): 27 to 1,277 s each on 16 vCPUs (AMD EPYC, Intel Xeon).", "r²SCAN+rVV10 single point of a slab in our DFT code (132 atoms): 396 s on 60 vCPUs (Intel Xeon).", "r²SCAN+rVV10 single point of a slab in our DFT code, 2 runs (36 to 96 atoms): 34 to 160 s each on 16 vCPUs (AMD EPYC)."]}